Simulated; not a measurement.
{"property": "local vibrational modes of a defect", "host": "α-Al₂O₃", "formula": "Al2O3", "defect": "C on a site of O paired with N on a site of O", "symbol": "C_O–N_O", "charge": "+3", "space_group_of_the_host": "R-3c", "series": ["Local modes of C on a site of O paired with another defect, in α-Al₂O₃", "Local modes of C_O–N_O in α-Al₂O₃, by charge", "Local modes of C_O–N_O(+3) across hosts"], "method": "Every value is calculated by DFT, and not measured, in the plane-wave PAW program VASP 6.6.1, and is in the meta-GGA r²SCAN unless it's under another method's name. The cell has 80 sites, on the lattice of r²SCAN in our DFT code, with one mean-value k-point, a cutoff of 500 eV and the PAW files Al, C_GW_new, N_GW_new and O_GW_new. Its charge has a uniform background, and its forces no correction for that. Each run began with a rough one in PBEsol, from neutral atoms, whose mismatch in charge can set off a BRMIX warning there. The form and spin that it starts from were the lowest at this charge in HSE06, in a search of many sites, shapes and spins in our DFT code, on an earlier build, in which this charge is stable for some Fermi levels. That leaves out states whose carrier spreads into the host's bands. Such a search misses a lower form in about 4% of cases. r²SCAN relaxed that start, and moved each light atom (N#2 and C#1) by ±0.02 Å along three axes. The other force constants began as the perfect supercell's in r²SCAN, with guessed springs for new bonds. Those that a local mode needs were then calculated, by further moves along it, until at least 95% of it lay along calculated moves. That analysis is by our own code. To compare methods, the screened hybrid HSE06 and the GGAs PBEsol and RPBE were each set to relax the defect in that cell, and to move it there along the highest of those modes, up to three (only the highest of a degenerate set), allowing for a small change in their shape. All keep that one lattice. Each method's own would change its values. There is no dispersion term, spin–orbit coupling, temperature or zero-point expansion of the lattice.", "lab_check": "For modes of heavier atoms, r²SCAN passed a check against 45 measured lines in semiconductors, with none in an oxide. It found no mode for one. Its harmonic values of the rest were 2.0% off on average and 9% at worst, and its changes between defects in one host were 8% off, with the right sign in 269 of the 270 that were over 3%. HSE06 was about 2% off, and PBEsol and RPBE 3 to 4% too low. Over both H and heavier atoms, 45 isotope shifts were 4.6% off. Most of the measured lines were read in abstracts, reviews and tables, and no mode in a gap of the host's bands was among them.", "known_error": "In 95 defects in oxides, nitrides and other crystals with wide gaps, a cell of about twice this size changed local modes by 0.5% on average and 2.6% at most, but for one that relaxed otherwise. A 2×2×2 k-mesh changed those of about 120 defects by 0.2% on average and 3% at most. Harder PAW files at 950 eV changed 115 defects' modes by 0.5% on average and 7% at most. Moving every atom changed three defects' by at most 0.2%. A mode near a band's edge can count as local in one cell and not in another, and one can be missed if it's weakly localised, above all in a gap, or if it lies mostly on a displaced neighbour. Under 1,000 cm⁻¹ HSE06's values, which come from its forces, are now and then rough. ", "definitions": "A local mode here lies outside the perfect crystal's phonon bands (over 1% above their top, or in a gap and 2.5% clear of them), and has at least 30% of its kinetic energy on the light atoms and their neighbours. The defect's other atoms may have modes of their own, which are given apart, and only where they were calculated and lie over 2% above the bands. The point group is that of the atoms within about 3 Å of the defect, to 0.05 Å. Modes that it makes degenerate are given as one, at their mean, since the cell's shape and its k-points can split them, and can lower the point group too. Wavenumbers are harmonic unless they're called anharmonic, and are for each element's commonest isotope. Whether a mode shows in infrared absorption or Raman scattering isn't calculated. A light atom's force constants and own wavenumbers are with every other atom held, along its three principal axes, and aren't lines of a spectrum. Its quartiles are those of the wavenumbers among which its kinetic energy along that axis is shared once all atoms move. Inside the host's bands these are rough, since they rest mostly on the perfect crystal's force constants, and are no sharp lines. A small v is a vacancy.", "structure_in_r²SCAN": {"shape": "One C lies between the sites, with 1 N at 1.29 Å, 1 O at 1.47 Å and 2 Al at 2.19 to 2.21 Å. One N lies 0.58 Å from a 4-fold site of O, with 1 C at 1.29 Å, 3 Al at 1.93 to 2.14 Å and 1 O at 2.27 Å. A 4-fold site of O is empty, 1.35 Å from the C and 2.24 Å from the N. Those two atoms are 1.29 Å apart.", "point_group": "C1", "atoms_Å": {"C#1": "0.000 0.000 0.000", "N#2": "0.799 0.759 0.661", "O#3": "-1.107 -0.462 0.857", "Al#4": "-0.528 1.002 2.036", "Al#5": "2.110 -0.649 0.171", "Al#6": "1.916 2.240 -0.403", "Al#7": "-0.523 -2.102 -0.297"}, "largest_force_left_eV/Å": 0.008}, "electrons_in_r²SCAN": {"net_spin_μB": 0, "least_gap_within_one_spin_at_the_k_point_eV": 3.33, "energies_of_other_net_spins_above_it_unrelaxed_eV": {"2 μB": 2.71}}, "top_of_the_host's_phonon_bands_in_r²SCAN": "877 cm⁻¹, from the force constants of a perfect cell of 190 sites. Those lack the long-range field of the longest longitudinal optical waves, which may lie higher, or in a gap. Without that field a gap among the optical bands can also close, and a mode in it then isn't listed.", "local_modes": [{"r²SCAN_wavenumber_cm⁻¹": 1501, "degeneracy": 1, "lies": "71% above the host's phonon bands", "motion": "It's shared by C#1 and N#2.", "shares_of_its_kinetic_energy": {"C#1": 0.54, "N#2": 0.45}, "moves_for_a_longest_of_1": {"C#1": "-0.51 -0.59 -0.62", "N#2": "0.49 0.52 0.45", "O#3": "-0.05 -0.02 0.06"}, "changes_of_bonds_with_those_moves": {"C#1–N#2": 1.83, "N#2–Al#5": 0.18, "N#2–Al#6": -0.38, "C#1–O#3": -0.14, "C#1–Al#7": -0.81, "C#1–Al#5": 0.38}, "direction_of_C#1's_move": "52° from the c axis", "isotopes_in_r²SCAN": [{"change": "¹⁵N in place of ¹⁴N at N#2", "wavenumber_cm⁻¹": 1479, "shift_cm⁻¹": -22.5}, {"change": "¹³C in place of ¹²C at C#1", "wavenumber_cm⁻¹": 1470, "shift_cm⁻¹": -31.4}], "by_method_cm⁻¹": {"r²SCAN": 1501, "HSE06": 1537, "PBEsol": 1463, "RPBE": 1461}, "methods'_range_as_%_of_their_mean": 5.1}, {"r²SCAN_wavenumber_cm⁻¹": 916, "degeneracy": 1, "lies": "4% above the host's phonon bands, but so near them that the longest longitudinal optical waves, which the cell lacks, may reach it", "motion": "It's shared by C#1 and N#2.", "shares_of_its_kinetic_energy": {"C#1": 0.34, "N#2": 0.3, "O#3": 0.11, "Al#4": 0.02}, "moves_for_a_longest_of_1": {"C#1": "0.61 -0.07 -0.79", "N#2": "-0.67 -0.15 0.53", "O#3": "0.02 0.22 0.44", "Al#4": "0.15 0.08 -0.04", "Al#5": "-0.07 0.03 -0.07", "Al#7": "0.07 -0.02 -0.11"}, "changes_of_bonds_with_those_moves": {"C#1–N#2": -0.17, "N#2–Al#4": -0.94, "N#2–Al#5": 0.41, "N#2–Al#6": 0.7, "C#1–O#3": 1.07, "C#1–Al#5": -0.62}, "direction_of_C#1's_move": "38° from the c axis", "isotopes_in_r²SCAN": [{"change": "¹⁵N in place of ¹⁴N at N#2", "wavenumber_cm⁻¹": 907, "shift_cm⁻¹": -8.4}, {"change": "¹³C in place of ¹²C at C#1", "wavenumber_cm⁻¹": 904, "shift_cm⁻¹": -11.5}, {"change": "¹⁸O in place of ¹⁶O at O#3", "wavenumber_cm⁻¹": 911, "shift_cm⁻¹": -5.3}], "by_method_cm⁻¹": {"r²SCAN": 916, "HSE06": 961, "PBEsol": 909, "RPBE": 897}, "methods'_range_as_%_of_their_mean": 7.0}], "light_atoms_in_r²SCAN": [{"atom": "N#2", "neighbours_Å": {"C#1": 1.285, "Al#4": 1.926, "Al#5": 1.986, "Al#6": 2.138}, "principal_axes": [{"axis": "-0.64 -0.63 -0.44", "force_constant_eV/Å²": 57.9, "own_wavenumber_cm⁻¹": 1060, "quartiles_cm⁻¹": [310, 820, 1500]}, {"axis": "-0.65 0.15 0.74", "force_constant_eV/Å²": 26.7, "own_wavenumber_cm⁻¹": 720, "quartiles_cm⁻¹": [530, 730, 920]}, {"axis": "0.40 -0.76 0.51", "force_constant_eV/Å²": 12.5, "own_wavenumber_cm⁻¹": 493, "quartiles_cm⁻¹": [380, 460, 560]}]}, {"atom": "C#1", "neighbours_Å": {"N#2": 1.285, "O#3": 1.474, "Al#7": 2.186, "Al#5": 2.214}, "principal_axes": [{"axis": "-0.47 -0.59 -0.66", "force_constant_eV/Å²": 58.0, "own_wavenumber_cm⁻¹": 1146, "quartiles_cm⁻¹": [380, 1500, 1500]}, {"axis": "-0.82 0.01 0.57", "force_constant_eV/Å²": 22.1, "own_wavenumber_cm⁻¹": 708, "quartiles_cm⁻¹": [440, 740, 920]}, {"axis": "0.34 -0.81 0.49", "force_constant_eV/Å²": 10.3, "own_wavenumber_cm⁻¹": 483, "quartiles_cm⁻¹": [320, 480, 580]}]}], "bonds_by_method_Å": {"C#1–N#2": {"r²SCAN": 1.285, "HSE06": 1.285, "PBEsol": 1.297, "RPBE": 1.297}}, "host_crystal": {"primitive_cell_Å": ["-4.7596 0.0000 0.0000", "2.3798 -4.1219 0.0000", "-2.3798 1.3740 4.3321"], "supercell_matrices": {"80 sites": [[-2, -2, 0], [-2, 0, 0], [0, 0, -2]]}}, "run_times": ["r²SCAN relaxation, force constants and local modes, in VASP, in the small cell (80 atoms): 1,339 s on 16 vCPUs (AMD EPYC).", "HSE06 relaxation and displacements, in VASP, in the small cell (80 atoms): 1,768 s on 16 vCPUs (AMD EPYC).", "PBEsol relaxation and displacements, in VASP, in the small cell (80 atoms): 259 s on 16 vCPUs (Intel Xeon).", "RPBE relaxation and displacements, in VASP, in the small cell (80 atoms): 183 s on 16 vCPUs (AMD EPYC).", "r²SCAN single point at another spin, in VASP, in the small cell (80 atoms): 104 s on 16 vCPUs (AMD EPYC)."]}